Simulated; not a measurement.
{"property": "how strain changes a point defect's energies", "host": "monoclinic ZrO2", "formula": "ZrO2", "defect": "Ga on a site of Zr paired with Si on a site of Zr", "symbol": "Ga_Zr–Si_Zr", "method": "Plane-wave PAW DFT, in a supercell of 144 sites with one k-point away from Γ, Gaussian smearing of 0.01 eV and no symmetry, at 0 K and without vibrations, dispersion or spin–orbit coupling. Each charge starts from its own lowest site, structure and spin, which a search of many sites, rebonded shapes and random moves had found in r²SCAN and HSE06, without strain and with an older build. HSE06 relaxed the atoms to 0.005 eV/Å without strain, and to 0.01 at each strain of the series. DD-r²SCAN and r²SCAN each moved the atoms again, without strain. Each method has its own lattice and elastic constants, and its cutoff's middle is 510 eV in HSE06, 570 eV in DD-r²SCAN and 570 eV in r²SCAN. DD-r²SCAN is a dielectric-dependent global hybrid on r²SCAN, whose 20.6% of exact exchange is the inverse of r²SCAN's optical permittivity. Each relaxed cell was searched for lower electronic states. A strained one starts from the unstrained structure and magnetic order, so another form may come lower under strain. Dipoles come from the stress less the perfect supercell's, averaged over the defect's own symmetry. Charged formation energies have Kumagai and Oba's correction, with r²SCAN's static permittivity and its slope in the strain. Their dipoles take the band edge's own slope, in place of the program's estimated offset.", "known_error": "Against measurements, and as a share of their mean size, HSE06 missed the volumes of 12 dopants in Si, Ge, GaAs and diamond by 20% on average, the pressure shifts of 16 levels in Si, Ge, GaAs and InP by 19%, and the traceless dipoles of 6 defects in Si and diamond by 26%, with every clear sign right. Most of those levels' shifts are largely the band's own. No other host was checked, and so no oxide or nitride.", "definitions": "Strain and stress are positive in tension. The conventional cell's a lies along x and its b in the plane of x and y, and tensors are listed as xx, yy, zz, yz, xz and xy. The elastic dipole is minus the formation energy's slope in the strain, with the atoms' chemical potentials fixed. The relaxation volume is that energy's slope in the pressure, where 1 Å³ is 6.24 meV/GPa. It's the crystal's change of volume at a fixed number of sites. An atom's listed neighbours are only its nearest, and may leave out bonds that are over about a tenth longer. A charged defect's values depend on where its electrons go, and have the Fermi level tied to the valence band's top unless they name the conduction band. Where a strain splits either edge, dipoles and slopes take its mean, while the series takes the highest valence state and the lowest conduction one. Under biaxial strain the crystal is a film on the named plane with a free face, and under uniaxial stress a bar along the named direction with free sides, both by linear elasticity. The values hold only for the printed form and its copies under the host's symmetry. Any form on an unlike site or along an unlike bond wasn't strained, though it can lie close in energy and have slopes of the other sign.", "notes": ["By the search it can also take the charge -3, 0, +1 and +2, at which it wasn't strained."], "host_crystal": {"space_group": "P2_1/c", "a_b_c_Å": {"HSE06": [5.15, 5.197, 5.323], "DD-r²SCAN": [5.135, 5.199, 5.305], "r²SCAN": [5.153, 5.225, 5.33]}, "β_in_HSE06_degrees": 99.6, "volume_per_atom_Å3": {"HSE06": 11.71, "DD-r²SCAN": 11.65, "r²SCAN": 11.8}, "bulk_modulus_GPa": {"HSE06": 203, "DD-r²SCAN": 185, "r²SCAN": 176}, "elastic_constants_in_HSE06_GPa": {"C11": 344, "C12": 177, "C13": 107, "C15": 45, "C22": 393, "C23": 170, "C25": -6, "C33": 293, "C35": 1, "C44": 87, "C46": -10, "C55": 92, "C66": 130}, "band_gap_eV": {"HSE06": 5.3, "DD-r²SCAN": 6.02, "r²SCAN": 4.15}, "gap_under_pressure_meV_per_GPa": {"HSE06": -3.6, "DD-r²SCAN": 1.9, "r²SCAN": 0.8}, "dipole_to_add_per_unit_charge_for_the_conduction_band_in_HSE06_eV": [0.1, 3.7, -3.5, 0.0, -2.1, 0.0]}, "states": [{"charge": -1, "net_spin_μB": 0, "structure_in_HSE06": {"point_group_within_0.1_Å": "1", "in_words": "One Si has 4 O at 1.65 to 1.67 Å, and lies 0.74 Å from a site of Zr, which in the perfect crystal has 7 neighbours at a mean 2.15 Å. One Ga has 6 O at 1.92 to 2.09 Å, and lies 0.30 Å from a site of Zr, which in the perfect crystal has 7 neighbours at a mean 2.15 Å. The host's other largest moves are O by 0.67 Å, O by 0.39 Å and O by 0.38 Å.", "nearest_atoms_Å": ["Si -0.37 -0.94 1.21", "Ga 0.37 0.94 -1.21", "O -1.06 0.09 2.29", "O -1.41 -2.26 1.26", "O -0.77 -0.47 -0.32", "O 1.26 -0.67 1.10", "O -1.23 1.97 -1.39", "O 1.14 1.99 0.33", "O -0.32 0.12 -2.92", "O 1.91 -0.28 -1.80", "O 1.54 2.34 -2.24", "O 1.26 -0.17 3.59"]}, "Bader_charges_and_volumes_in_HSE06": "Si +3.28 e and 3.1 Å³; Ga +2.05 e and 7.2 Å³; the perfect host's O -1.36 e and 12.7 Å³; the perfect host's Zr +2.73 e and 9.8 Å³", "elastic_dipole_eV": {"HSE06": [-7.3, -10.4, 3.7, -0.5, 4.3, -6.0], "DD-r²SCAN": [-7.0, -12.8, 6.0, -0.8, 4.1, -6.2], "r²SCAN": [-6.2, -11.9, 6.0, -0.7, 4.0, -5.9]}, "relaxation_volume_Å3": {"HSE06": -2.6, "DD-r²SCAN": -0.8, "r²SCAN": -0.6}, "relaxation_volume_with_the_Fermi_level_at_the_conduction_band_Å3": {"HSE06": -2.1, "DD-r²SCAN": -1.1, "r²SCAN": -0.8}, "slopes_of_the_formation_energy": {"meV_per_%_of_biaxial_strain": {"(0 0 1)": {"HSE06": 230, "DD-r²SCAN": 273, "r²SCAN": 257}}, "meV_per_%_of_strain_under_uniaxial_stress": {"[1 0 0]": {"HSE06": 58, "DD-r²SCAN": 38, "r²SCAN": 37}}}}], "agreement_of_the_methods": "Each of the defect's volumes and slopes has 3 methods. Of the 4 that aren't close to zero, they agree on every sign, and their range is a median 50% of the largest size.", "series_in_HSE06": {"hydrostatic_pressure": {"volume_change_%": [-1.5, 0.0, 1.5], "pressure_GPa": [2.91, 0.0, -3.05], "band_gap_eV": [5.294, 5.296, 5.311], "charge_-1": {"change_in_formation_energy_meV": [-41, 0, 54], "mean_distance_from_Si_to_its_4_nearest_O_Å": [1.656, 1.656, 1.657], "mean_distance_from_Ga_to_its_6_nearest_O_Å": [2.011, 2.019, 2.028]}}, "biaxial_strain_on_(0 0 1)": {"strain_%": [-2.0, -1.0, 0.0, 1.0, 2.0], "stress_GPa": [-8.19, -4.09, 0.0, 3.97, 7.74], "volume_change_per_unit_strain": 1.05, "band_gap_eV": [5.553, 5.396, 5.296, 5.226, 5.17], "rise_of_the_valence_top_beyond_its_mean_slope_meV": [-42, -12, 0, -10, -36], "charge_-1": {"change_in_formation_energy_meV": [-565, -260, 0, 204, 338], "mean_distance_from_Si_to_its_4_nearest_O_Å": [1.654, 1.655, 1.656, 1.656, 1.654], "mean_distance_from_Ga_to_its_6_nearest_O_Å": [2.002, 2.01, 2.019, 2.027, 2.034]}}, "uniaxial_stress_along_[1 0 0]": {"strain_%": [-1.0, 0.0, 1.0], "stress_GPa": [-2.3, 0.0, 2.43], "volume_change_per_unit_strain": 0.47, "band_gap_eV": [5.296, 5.296, 5.285], "charge_-1": {"change_in_formation_energy_meV": [-56, 0, 61], "mean_distance_from_Si_to_its_4_nearest_O_Å": [1.656, 1.656, 1.657], "mean_distance_from_Ga_to_its_6_nearest_O_Å": [2.016, 2.019, 2.023]}}}, "run_times": ["HSE06 relaxation and search for lower states of the perfect supercell, in the DFT code (144 atoms): 37 s on one H200.", "HSE06 relaxation and search for lower states, in the DFT code (144 atoms): 33 s on one H100.", "HSE06 relaxations and searches for lower states under strain of the perfect supercell, in the DFT code, 2 runs (144 atoms): 54 to 107 s each on one H100.", "HSE06 relaxations and searches for lower states under strain of the perfect supercell, in the DFT code (144 atoms): 51 s on one H200.", "HSE06 relaxations and searches for lower states under strain, in the DFT code (144 atoms): 294 s on one H100.", "DD-r²SCAN relaxation and search for lower states of the perfect supercell, in the DFT code (144 atoms): 49 s on one H200.", "DD-r²SCAN relaxation and search for lower states, in the DFT code (144 atoms): 46 s on one H100.", "r²SCAN relaxation and search for lower states of the perfect supercell, in the DFT code (144 atoms): 147 s on 8 vCPUs (AMD EPYC).", "r²SCAN relaxation and search for lower states, in the DFT code (144 atoms): 260 s on 8 vCPUs (AMD EPYC 9755)."]}